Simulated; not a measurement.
{"material": "amorphous Sb₁₆Se₈₄", "family": "chalcogenide glasses", "design": {"Ge": 0, "As": 0, "Sb": 16, "Si": 0, "Ga": 0, "chalcogens": {"Se": 100}}, "nominal_atomic_percent": {"Sb": 16, "Se": 84.0}, "method": "One small cell of this glass. Two learned potentials were used, both NEPs fitted to r²SCAN-D3. The second is the first, fitted further with 1,739 structures of Sb with S, Se or Te. The second quenched this cell from the melt, at the density of its own larger glasses. The first's quench, which is also among the runs, only gave the glass's own record its density. r²SCAN-D3 in the DFT code relaxed the atoms without spin, with the volume held, and HSE06 was run on the result. A gap lies between a cell's highest filled and lowest empty levels at Γ. The gap without tail states leaves about four orbitals per hundred atoms out of each band. The formation energy is from the elements' crystals, with no correction. The quench is many orders of magnitude faster than any real melt's, and the glass has no hydrogen or pores, so a deposited film may be denser or lighter. This composition may crystallise or unmix when it is really melted. The potentials' structures are approximate, which can leave the gaps a little too narrow, and the second's haven't been compared with measurements. No glass with Sb and without Ge was compared with measurements.", "check_against_measurements": "None of these values has been checked against measurements.", "atoms_in_the_cell": {"Sb": 12, "Se": 66}, "shows_crystalline_order": false, "formation_energy_ev_per_atom": -0.018, "r2scan_gap_ev": null, "r2scan_gap_without_tail_states_ev": 1.562, "hse06_gap_ev": null, "hse06_gap_without_tail_states_ev": 2.122, "relaxation": {"converged": true, "largest_force_left_ev_per_angstrom": 0.05}, "structure_from_the_learned_potential": {"cubic_cell_side_angstrom": 13.58, "positions_angstrom": {"Sb": [[9.669, 6.803, 10.07], [12.322, 10.557, 4.076], [0.777, 12.273, 13.379], [5.691, 8.036, 8.567], [3.551, 11.003, 10.602], [13.393, 10.401, 7.915], [6.173, 5.97, 11.922], [2.371, 8.996, 0.626], [2.023, 0.882, 7.06], [7.499, 10.001, 11.524], [2.956, 4.315, 5.381], [7.505, 13.359, 2.956]], "Se": [[6.818, 7.713, 1.933], [13.393, 8.436, 1.092], [3.975, 0.604, 8.85], [4.895, 13.547, 3.309], [6.486, 10.026, 1.696], [6.845, 3.579, 2.57], [7.108, 3.512, 12.297], [3.155, 8.171, 5.765], [6.441, 7.594, 6.052], [3.081, 10.074, 7.162], [9.883, 7.41, 4.684], [4.169, 11.802, 5.928], [8.516, 6.555, 6.402], [2.135, 4.001, 12.672], [7.846, 9.422, 8.995], [4.975, 2.664, 5.763], [1.33, 9.546, 10.836], [13.354, 6.411, 2.274], [11.015, 10.268, 9.103], [5.428, 12.736, 7.697], [10.225, 4.51, 1.804], [11.717, 2.954, 4.653], [3.294, 12.435, 12.768], [4.564, 3.406, 1.994], [1.896, 7.288, 11.212], [0.326, 1.151, 0.557], [6.797, 12.479, 10.811], [0.044, 1.57, 4.497], [11.149, 4.836, 11.107], [6.704, 3.947, 4.897], [7.382, 10.847, 3.712], [3.625, 3.69, 10.851], [9.719, 3.454, 7.952], [8.678, 1.607, 8.969], [9.981, 13.371, 8.307], [6.541, 5.713, 9.349], [13.454, 6.247, 6.019], [10.796, 11.98, 12.657], [1.7, 2.926, 3.515], [0.499, 2.407, 12.158], [4.775, 7.109, 2.934], [5.044, 9.079, 11.715], [4.429, 1.15, 1.347], [11.398, 8.688, 10.785], [10.222, 10.922, 1.091], [0.502, 12.267, 9.705], [1.356, 12.113, 2.399], [2.11, 6.411, 9.041], [1.834, 3.419, 7.5], [11.715, 3.641, 9.182], [8.192, 0.784, 5.292], [2.735, 10.266, 2.88], [8.833, 12.432, 6.431], [13.449, 6.786, 8.302], [12.958, 12.157, 6.019], [0.048, 0.782, 8.77], [8.529, 7.013, 12.421], [10.979, 12.432, 2.728], [7.436, 13.364, 12.911], [5.194, 2.254, 11.82], [0.891, 8.144, 5.057], [10.66, 2.359, 2.638], [10.334, 9.531, 5.543], [3.389, 6.615, 1.103], [9.668, 0.448, 12.692], [12.274, 4.974, 0.757]]}}, "structure_relaxed_by_dft": {"cubic_cell_side_angstrom": 13.58, "positions_angstrom": {"Sb": [[9.749, 6.883, 10.065], [12.261, 10.526, 4.292], [0.979, 12.042, 13.518], [5.614, 8.088, 8.646], [3.796, 10.948, 10.711], [12.967, 10.54, 8.154], [6.21, 5.737, 11.906], [2.148, 8.927, 0.689], [2.614, 1.158, 6.857], [7.573, 10.005, 11.578], [3.265, 4.524, 5.149], [7.37, 13.361, 3.056]], "Se": [[6.656, 7.846, 2.027], [13.184, 8.325, 1.01], [4.57, 0.425, 8.442], [4.77, 0.054, 3.199], [6.366, 10.124, 1.831], [7.047, 3.422, 2.154], [7.278, 3.377, 12.085], [2.982, 8.006, 5.995], [6.304, 7.617, 6.169], [2.523, 9.837, 7.392], [9.825, 7.555, 4.882], [3.124, 11.663, 6.029], [8.475, 6.623, 6.475], [2.016, 3.671, 12.704], [7.813, 9.389, 9.043], [5.424, 3.104, 5.583], [1.476, 9.629, 10.831], [13.237, 6.273, 2.151], [10.863, 10.849, 9.76], [5.203, 12.343, 6.846], [10.301, 4.318, 1.191], [11.66, 3.267, 4.555], [3.352, 12.635, 12.642], [4.764, 3.483, 1.596], [1.627, 7.3, 11.28], [0.01, 0.863, 0.486], [7.008, 12.44, 10.772], [0.067, 2.006, 4.546], [11.399, 4.946, 10.719], [7.003, 4.292, 4.373], [7.212, 10.899, 3.953], [3.6, 3.532, 10.954], [9.208, 3.419, 8.153], [9.102, 1.485, 9.456], [10.188, 13.528, 8.047], [6.28, 5.676, 9.314], [13.495, 6.137, 6.161], [10.727, 11.548, 13.127], [1.827, 3.059, 3.427], [0.387, 2.061, 12.111], [4.619, 7.059, 2.954], [5.137, 9.093, 12.02], [4.531, 1.164, 1.163], [11.421, 8.782, 10.835], [9.849, 11.0, 1.654], [0.822, 12.379, 9.486], [1.42, 11.985, 2.545], [2.228, 6.247, 9.322], [2.342, 3.686, 7.391], [11.379, 4.22, 8.482], [8.086, 0.885, 5.312], [2.659, 10.002, 2.998], [8.429, 12.637, 6.786], [0.065, 6.901, 8.299], [12.885, 12.209, 6.151], [0.619, 0.92, 8.512], [8.517, 6.896, 12.382], [10.912, 12.446, 3.172], [7.523, 13.343, 12.92], [5.339, 2.074, 11.509], [0.974, 7.852, 4.805], [10.514, 2.479, 2.645], [10.506, 9.556, 5.997], [3.217, 6.603, 1.146], [9.829, 0.143, 12.881], [12.521, 4.719, 0.552]]}}, "notes_on_the_results": {"why_null": "Values of r2scan_gap_ev and hse06_gap_ev that aren't known to be sound are left out."}, "run_times": ["the first learned potential's quench at 0.5 K/ps in LAMMPS, 4 melts to a run, 4 runs (400 atoms): 5,375 to 6,196 s each on 4 vCPUs (AMD EPYC).", "the second learned potential's quench at 0.5 K/ps in LAMMPS, 16 melts to a run: 7,482 s on 16 vCPUs (AMD EPYC).", "the second learned potential's quench of small cells in LAMMPS, 6 cells to a run: 124 s on 8 vCPUs (AMD EPYC).", "r²SCAN-D3 relaxation of the atoms in the DFT code, 6 cells to a run: 1,274 s on 16 vCPUs (Intel Xeon).", "HSE06 single point, 6 cells to a run: 183 s on 16 vCPUs (AMD EPYC).", "r²SCAN-D3 single point, 6 cells to a run: 44 s on 16 vCPUs (AMD EPYC)."]}